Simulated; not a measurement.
{"series": "Selective deposition: Ta(NMe₂)₅ [pentakis(dimethylamido)tantalum] on a layer of AcOH [acetic acid] on each surface", "what_changes": "the surface", "about": "These values are gathered from the members' own records, and the series may have further members that aren't given here. A pair of members is compared in the methods that have both. The methods disagree on it if two put it in opposite orders, each by more than any stated margin, and it's otherwise too close to tell if one is within that margin. Signs are counted likewise. A percentage is null where the mean size is within the margin. Agreement between methods doesn't show that they're right.", "quantities": [{"quantity": "the whole precursor's adsorption energy on the full layer, in eV", "methods_and_checks": ["Plane-wave PAW DFT on slabs in the DFT code. Learned potentials proposed the structures, r²SCAN+rVV10 converged them, and any other method is a single point on those. Energies have no zero-point terms. Each member has the fastest of its searched reactions, by transition-state theory at 250 °C and 10 Pa, so the sort can change along the series. A product can fall back until its by-product leaves, or until a further step uses it up, which is assumed to take a second. An H atom that splits off an arriving molecule on a metal is assumed not to return. The layer is one packing in a small periodic cell, on an ideal slab, and a missing molecule repeats in every cell. A real layer has a range of gaps, and boundaries and dirt, and can spread aside to make room. A co-reactant can also change it, as by hydrolysing a silane's remaining ligands. So these numbers don't say whether a real film grows. No barrier in a layer has been checked against a measurement. Forty cases on layers were searched again, from another seed and with twice the effort. In r²SCAN+rVV10, 76 bound states moved by 0.06 eV on average (5% of the binding), and three were lower by 0.2 to 0.9 eV. 126 reactions' tops moved by 0.15 eV (13% of their mean distance from the gas's level): 12 were lower by 0.2 to 1.3 eV, and 14 higher by 0.2 to 1.0. So the fastest rate at 250 °C moved over a hundredfold on 17 of 75 faces. Both searches share their potentials and their rules for sites, and can miss the same path. These are calculated steps on ideal slabs, and no forecast of whether or where a film grows, even where the methods agree. A rule that we built on such steps called 22 of 50 published cases of selective deposition rightly (44%), where always saying “no selectivity” gets 25."], "members": [{"member": "amorphous SiO₂ with 4.1 OH per nm²", "r²SCAN+rVV10": -0.79, "rev-vdW-DF2": -0.59, "optB88-vdW": -1.04, "HSE06-D3(BJ)": -0.7, "ωB97M-V": -0.9}, {"member": "bare Cu(111)", "r²SCAN+rVV10": -0.6, "rev-vdW-DF2": -0.5, "optB88-vdW": -0.78}, {"member": "bare Ru(0001)", "r²SCAN+rVV10": -0.62, "rev-vdW-DF2": -0.54, "optB88-vdW": -0.84}, {"member": "bare cubic TaN(100), distorted", "note": "Our TaN(100) has only three planes, which may be too few. ", "r²SCAN+rVV10": -0.6, "rev-vdW-DF2": -0.47, "optB88-vdW": -0.76}, {"member": "methylated amorphous SiO₂ (a model of SiOCH), with 2.8 Si–CH₃ and 1.4 OH per nm²", "r²SCAN+rVV10": -0.64, "rev-vdW-DF2": -0.57, "optB88-vdW": -0.93, "HSE06-D3(BJ)": -0.77, "ωB97M-V": -0.75}]}, {"quantity": "the energy of the fastest reaction's top on the full layer, from the reactants, in eV", "methods_and_checks": ["Plane-wave PAW DFT on slabs in the DFT code. Learned potentials proposed the structures, r²SCAN+rVV10 converged them, and any other method is a single point on those. Energies have no zero-point terms. Each member has the fastest of its searched reactions, by transition-state theory at 250 °C and 10 Pa, so the sort can change along the series. A product can fall back until its by-product leaves, or until a further step uses it up, which is assumed to take a second. An H atom that splits off an arriving molecule on a metal is assumed not to return. The layer is one packing in a small periodic cell, on an ideal slab, and a missing molecule repeats in every cell. A real layer has a range of gaps, and boundaries and dirt, and can spread aside to make room. A co-reactant can also change it, as by hydrolysing a silane's remaining ligands. So these numbers don't say whether a real film grows. No barrier in a layer has been checked against a measurement. Forty cases on layers were searched again, from another seed and with twice the effort. In r²SCAN+rVV10, 76 bound states moved by 0.06 eV on average (5% of the binding), and three were lower by 0.2 to 0.9 eV. 126 reactions' tops moved by 0.15 eV (13% of their mean distance from the gas's level): 12 were lower by 0.2 to 1.3 eV, and 14 higher by 0.2 to 1.0. So the fastest rate at 250 °C moved over a hundredfold on 17 of 75 faces. Both searches share their potentials and their rules for sites, and can miss the same path. These are calculated steps on ideal slabs, and no forecast of whether or where a film grows, even where the methods agree. A rule that we built on such steps called 22 of 50 published cases of selective deposition rightly (44%), where always saying “no selectivity” gets 25."], "members": [{"member": "amorphous SiO₂ with 4.1 OH per nm²", "note": "O–H* + Ta(NMe₂)₅ → O–Ta(NMe₂)₄* + HNMe₂.", "r²SCAN+rVV10": 0.6, "rev-vdW-DF2": 0.91, "optB88-vdW": 0.37, "HSE06-D3(BJ)": 0.94, "ωB97M-V": 0.43}, {"member": "bare Cu(111)", "note": "Ta(NMe₂)₅ → C₁₀H₂₉N₅Ta* + H*, by C–H scission. Its product has a TaC₁₀H₂₉N₅ with no bond to the face or the layer. Whether that would stay wasn't calculated. Somewhere on its path inhibitors have moved across the face, with no barrier calculated for that.", "r²SCAN+rVV10": 2.11, "rev-vdW-DF2": 2.52, "optB88-vdW": 2.12}, {"member": "bare Ru(0001)", "note": "Ta(NMe₂)₅ → C₁₀H₂₉N₅Ta* + H*, by C–H scission. Its top is a constrained structure, and no saddle. Somewhere on its path inhibitors have moved across the face, with no barrier calculated for that.", "r²SCAN+rVV10": 4.13, "rev-vdW-DF2": 4.58, "optB88-vdW": 4.33}, {"member": "bare cubic TaN(100), distorted", "note": "[C₂H₃O₂]* + Ta(NMe₂)₅ → NMe₂* + [C₂H₃O₂]Ta(NMe₂)₄*, where the inhibitor's group is in square brackets. Its top is a constrained structure, and no saddle. Somewhere on its path other bonds changed too, or an inhibitor was pushed up. Our TaN(100) has only three planes, which may be too few. ", "r²SCAN+rVV10": 3.43, "rev-vdW-DF2": 3.94, "optB88-vdW": 3.21}, {"member": "methylated amorphous SiO₂ (a model of SiOCH), with 2.8 Si–CH₃ and 1.4 OH per nm²", "note": "O–H* + Ta(NMe₂)₅ → O–Ta(NMe₂)₄* + HNMe₂.", "r²SCAN+rVV10": 0.3, "rev-vdW-DF2": 0.31, "optB88-vdW": -0.05, "HSE06-D3(BJ)": 0.19, "ωB97M-V": 0.27}]}, {"quantity": "the whole precursor's adsorption energy on the layer with one molecule missing, in eV", "methods_and_checks": ["Plane-wave PAW DFT on slabs in the DFT code. Learned potentials proposed the structures, r²SCAN+rVV10 converged them, and any other method is a single point on those. Energies have no zero-point terms. Each member has the fastest of its searched reactions, by transition-state theory at 250 °C and 10 Pa, so the sort can change along the series. A product can fall back until its by-product leaves, or until a further step uses it up, which is assumed to take a second. An H atom that splits off an arriving molecule on a metal is assumed not to return. The layer is one packing in a small periodic cell, on an ideal slab, and a missing molecule repeats in every cell. A real layer has a range of gaps, and boundaries and dirt, and can spread aside to make room. A co-reactant can also change it, as by hydrolysing a silane's remaining ligands. So these numbers don't say whether a real film grows. No barrier in a layer has been checked against a measurement. Forty cases on layers were searched again, from another seed and with twice the effort. In r²SCAN+rVV10, 76 bound states moved by 0.06 eV on average (5% of the binding), and three were lower by 0.2 to 0.9 eV. 126 reactions' tops moved by 0.15 eV (13% of their mean distance from the gas's level): 12 were lower by 0.2 to 1.3 eV, and 14 higher by 0.2 to 1.0. So the fastest rate at 250 °C moved over a hundredfold on 17 of 75 faces. Both searches share their potentials and their rules for sites, and can miss the same path. These are calculated steps on ideal slabs, and no forecast of whether or where a film grows, even where the methods agree. A rule that we built on such steps called 22 of 50 published cases of selective deposition rightly (44%), where always saying “no selectivity” gets 25."], "members": [{"member": "amorphous SiO₂ with 4.1 OH per nm²", "r²SCAN+rVV10": -0.81, "rev-vdW-DF2": -0.72, "optB88-vdW": -1.13, "HSE06-D3(BJ)": -0.89, "ωB97M-V": -0.9}, {"member": "bare Cu(111)", "r²SCAN+rVV10": -0.86, "rev-vdW-DF2": -0.65, "optB88-vdW": -1.04}, {"member": "bare Ru(0001)", "r²SCAN+rVV10": -0.62, "rev-vdW-DF2": -0.52, "optB88-vdW": -0.81}, {"member": "bare cubic TaN(100), distorted", "note": "Our TaN(100) has only three planes, which may be too few. ", "r²SCAN+rVV10": -1.21, "rev-vdW-DF2": -0.92, "optB88-vdW": -1.36}]}, {"quantity": "the energy of the fastest reaction's top on the layer with one molecule missing, from the reactants, in eV", "methods_and_checks": ["Plane-wave PAW DFT on slabs in the DFT code. Learned potentials proposed the structures, r²SCAN+rVV10 converged them, and any other method is a single point on those. Energies have no zero-point terms. Each member has the fastest of its searched reactions, by transition-state theory at 250 °C and 10 Pa, so the sort can change along the series. A product can fall back until its by-product leaves, or until a further step uses it up, which is assumed to take a second. An H atom that splits off an arriving molecule on a metal is assumed not to return. The layer is one packing in a small periodic cell, on an ideal slab, and a missing molecule repeats in every cell. A real layer has a range of gaps, and boundaries and dirt, and can spread aside to make room. A co-reactant can also change it, as by hydrolysing a silane's remaining ligands. So these numbers don't say whether a real film grows. No barrier in a layer has been checked against a measurement. Forty cases on layers were searched again, from another seed and with twice the effort. In r²SCAN+rVV10, 76 bound states moved by 0.06 eV on average (5% of the binding), and three were lower by 0.2 to 0.9 eV. 126 reactions' tops moved by 0.15 eV (13% of their mean distance from the gas's level): 12 were lower by 0.2 to 1.3 eV, and 14 higher by 0.2 to 1.0. So the fastest rate at 250 °C moved over a hundredfold on 17 of 75 faces. Both searches share their potentials and their rules for sites, and can miss the same path. These are calculated steps on ideal slabs, and no forecast of whether or where a film grows, even where the methods agree. A rule that we built on such steps called 22 of 50 published cases of selective deposition rightly (44%), where always saying “no selectivity” gets 25."], "members": [{"member": "amorphous SiO₂ with 4.1 OH per nm²", "note": "O–H* + Ta(NMe₂)₅ → O–Ta(NMe₂)₄* + HNMe₂. Its top is a constrained structure, and no saddle.", "r²SCAN+rVV10": -0.53, "rev-vdW-DF2": -0.37, "optB88-vdW": -0.9, "HSE06-D3(BJ)": -0.4, "ωB97M-V": -0.63}, {"member": "bare Cu(111)", "note": "Ta(NMe₂)₅ → C₁₀H₂₉N₅Ta* + H*, by C–H scission. Somewhere on its path inhibitors have moved across the face, with no barrier calculated for that.", "r²SCAN+rVV10": 0.95, "rev-vdW-DF2": 1.32, "optB88-vdW": 0.88}, {"member": "bare Ru(0001)", "note": "Ta(NMe₂)₅ → C₁₀H₂₉N₅Ta* + H*, by C–H scission. Its product has a TaC₁₀H₂₉N₅ with no bond to the face or the layer. Whether that would stay wasn't calculated.", "r²SCAN+rVV10": 1.26, "rev-vdW-DF2": 1.68, "optB88-vdW": 1.3}, {"member": "bare cubic TaN(100), distorted", "note": "Ta(NMe₂)₅ → Ta(NMe₂)₄* + NMe₂*. Its top is a constrained structure, and no saddle. Its product has a TaC₈H₂₄N₄ with no bond to the face or the layer. Whether that would stay wasn't calculated. Our TaN(100) has only three planes, which may be too few. ", "r²SCAN+rVV10": 0.44, "rev-vdW-DF2": 0.98, "optB88-vdW": 0.51}]}]}